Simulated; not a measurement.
{"formula": "La5PdGe2", "space_group": "Pbam", "property": "plasma frequency and Fermi velocity", "method": {"name": "r²SCAN", "program": "The DFT code and BoltzTraP2 26.3.1", "known_error": "In our tests on 28 metals, its plasma frequencies missed the measured ones by 13% in the median and were mostly too high, most of all in the magnets Fe and FeSn, at 1.7 and 2.6 times the measured."}, "notes": ["BoltzTraP2 interpolated the bands from 1370 irreducible k-points. The sums over the Fermi surface are at 300 K, without spin–orbit coupling. The plasma frequency is Drude's, unscreened. All electrons are taken to have one mean free path λ, which isn't calculated. Correlations that make electrons heavier are left out."], "values": {"plasma_frequency_eV": 1.58, "rms_fermi_velocity_1e5_m_per_s": 2.19, "resistivity_times_mean_free_path_1e-16_ohm_m2": 46.3, "lowest_plasma_frequency_eV": 1.16, "highest_plasma_frequency_eV": 2.13, "resistivity_times_mean_free_path_along_best_axis_1e-16_ohm_m2": 26.8, "resistivity_times_mean_free_path_along_worst_axis_1e-16_ohm_m2": 79.5}, "structure": {"cell": {"a": 8.098, "b": 12.7, "c": 4.62}, "sites": [["La", "2a", 0, 0, 0], ["La", "4g", 0.1683, 0.2817, 0], ["La", "4h", 0.1868, 0.5698, 0.5], ["Pd", "2c", 0, 0.5, 0], ["Ge", "4h", 0.0586, 0.829, 0.5]], "relaxed_in": "r²SCAN", "starting_structure": "a guess, made by putting other elements into a known structure and scaling its cell"}, "ground_state": {"method": "r²SCAN", "program": "dft", "energy_above_hull_meV_per_atom": 22, "magnetic_order": "none"}, "notes_on_the_results": {"notes": ["The plasma frequency is 2.13 eV along c, 1.25 along a and 1.16 along b, with a root mean square of 1.58. On their own k-mesh, these sums have 0.59 states per eV and atom at the Fermi level.", "The resistivity times λ is 26.8 × 10⁻¹⁶ Ω m² along c, 67.5 along a and 79.5 along b, with a harmonic mean of 46.3."]}, "run_times": {"this_property": ["r²SCAN single point with band energies, 10 runs (16 atoms, 135 k-points): from 46 s (bands at 40 k-points) to 3.1 min (bands at 548 k-points) on 16 vCPUs (Intel Xeon), summing to 18 min.", "BoltzTraP2, band interpolation and Boltzmann transport, 5 runs (16 atoms, 11 bands): from 2 s (40 irreducible k-points) to 10 s (1,370 irreducible k-points) on 4 vCPUs (AMD EPYC), summing to 24 s.", "Together these used 4.9 vCPU-hours."]}}